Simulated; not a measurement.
{"formula": "MgAgP", "space_group": "P6_3/mmc", "property": "plasma frequency and Fermi velocity", "method": {"name": "r²SCAN", "program": "The DFT code and BoltzTraP2 26.3.1", "known_error": "In our tests on 28 metals, its plasma frequencies missed the measured ones by 13% in the median and were mostly too high, most of all in the magnets Fe and FeSn, at 1.7 and 2.6 times the measured."}, "caution": "Some of these results are doubtful; see the notes after them.", "values": {"plasma_frequency_eV": null, "rms_fermi_velocity_1e5_m_per_s": null, "resistivity_times_mean_free_path_1e-16_ohm_m2": null}, "structure": {"cell": {"a": 4.246, "c": 6.95}, "sites": [["Mg", "2a", 0, 0, 0], ["Ag", "2c", "1/3", "2/3", 0.25], ["P", "2d", "1/3", "2/3", 0.75]], "relaxed_in": "r²SCAN", "starting_structure": "a guess, made by putting other elements into another crystal's structure, and relaxing or resizing it with learned potentials"}, "ground_state": {"method": "r²SCAN", "program": "dft", "energy_above_hull_meV_per_atom": 284, "magnetic_order": "none"}, "notes_on_the_results": {"notes": ["BoltzTraP2 interpolated the bands from 6479 irreducible k-points. The sums over the Fermi surface are at 300 K, without spin–orbit coupling. The plasma frequency is Drude's, unscreened. All electrons are taken to have one mean free path λ, which isn't calculated. Correlations that make electrons heavier are left out. The figures below failed a check, so they are only a guide, and aren't given as values.", "The plasma frequency is 0.42 eV in the ab plane and 0.19 along c, with a root mean square of 0.36. The root-mean-square velocity is 3.07 × 10⁵ m/s. On their own k-mesh, these sums have 0.009 states per eV and atom at the Fermi level.", "The resistivity times λ is 1000 × 10⁻¹⁶ Ω m² in the ab plane and 3700 along c, with a harmonic mean of 1400. A product of over 999 isn't given as a value, since it is only rough, and the k-mesh's noise can make it far too low.", "With under 0.02 states per eV and atom at the Fermi level the sums are unsure, since the k-meshes may miss or misjudge such small pockets of carriers.", "A plasma frequency under 0.2 eV may be mostly the k-mesh's noise.", "The remaining notes are on the crystal's structure and ground state.", "Another structure of this formula, one built by analogy with a form of MgCuP, in space group Pnma, lies 160 meV per atom below the crystal.", "The ground state's bands, in r²SCAN, touch or overlap only slightly, and that functional can close a real gap."]}, "run_times": {"this_property": ["r²SCAN single point with band energies, 7 runs (6 atoms, 486 k-points): from 8 s (bands at 64 k-points) to 30 s (bands at 320 k-points) on 4 vCPUs, summing to 2.2 min.", "r²SCAN single point with band energies, 8 runs (6 atoms, 486 k-points): from 7 s (bands at 364 k-points) to 26 s (bands at 1,620 k-points) on 16 vCPUs, summing to 1.8 min.", "BoltzTraP2, band interpolation and Boltzmann transport, 5 runs (6 atoms, 6 bands): from 5 s (64 irreducible k-points) to 59 s (2,464 irreducible k-points) on 4 vCPUs (AMD EPYC), summing to 85 s.", "BoltzTraP2, band interpolation and Boltzmann transport (6 atoms, 6 bands, 6,479 irreducible k-points): 4.5 min on 32 vCPUs (AMD EPYC).", "Together these used 3.1 vCPU-hours."]}}